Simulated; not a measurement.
{"reaction": "SiH(CH3)3 + CH3SH → SiH(CH3)2(SCH3) + CH4", "what": "Protolysis in the gas: the CH3S of CH3SH takes the place of CH3 on Si, and that leaves with its H.", "about": "One reaction of two uncharged molecules in the gas. The first is a precursor for atomic layer or chemical vapour deposition, a fragment of one or the product of its earlier exchanges, and the other a co-reactant, etchant, by-product or radical that it may meet. Such reactions run where doses overlap, and are only analogues of those on a surface. The reaction was listed by rule, so the same pair may react faster in another way, and its molecules may never have been made. Each is taken as a monomer, though some, such as BH3 and many of Al's, dimerise. Formulas show which atoms are joined, and no multiple bonds.", "method": {"program": "PySCF 2.15.1, in Gaussian basis sets with density fitting. Elements beyond Kr have scalar-relativistic core potentials, and lighter ones no relativity.", "search": "The learned potential OrbMol-v2 searched each molecule's shapes, conformers and spins. It sought the path from random guesses with the bonds half made, and by drawing the free molecules together, and followed each saddle down on both sides. Isomers of one complex are taken to interconvert freely.", "structures": "The lowest few forms of each molecule and the lowest path's saddles were relaxed in ωB97X-D3(BJ), in def2-TZVP with def2-SVP on C and H. So were that path's intermediates, and the reactants' complex and the deepest one where the potential binds them by over 34 kJ/mol, in one whole spin. That functional also gave the harmonic vibrations (by finite differences), the dipoles, the Mayer bond orders and the Hirshfeld charges, whose free atoms are spherical, spin-restricted Hartree–Fock ones.", "energies": "Single points on those structures in def2-TZVPD, with no counterpoise correction. ωB97M-V is the main method, and each molecule has the spin that is lowest in it. Open shells are unrestricted, and so is a singlet saddle, pair's complex or molecule with a partly filled d shell, where ωB97X-D3(BJ) finds that lower. Those states were tested for stability only in that functional, from which the others start. The d⁰ molecules of Cr, Ru and Os were tested too, unless a doubt says otherwise, but are taken as open shells only where all four functionals prefer that by 8 kJ/mol or more, since exact exchange favours it. Other singlet molecules are restricted and untested. r²SCAN has no exact exchange, and usually puts barriers too low. Spin–orbit coupling is left out, but for the levels of free O, OH and halogen atoms, which are from separate first-order PBE0 runs in our DFT code.", "CCSD(T)": "On restricted Hartree–Fock orbitals with a frozen core, in def2-TZVPP, plus MP2's change on going to def2-QZVPP. It isn't extrapolated to a complete basis. Transition metals' outer s and p shells, and the d shells of Ga to Br and In to I, are correlated in these valence bases with no counterpoise correction, which overbinds their saddles and complexes (by up to 26 kJ/mol, or 39%, in a few tests in MP2).", "thermal_terms": "Ideal gases at 1 bar, of rigid rotors with unscaled harmonic vibrations, each in one conformer. The entropy of modes under about 100 cm⁻¹ is damped by Grimme's formula. All the methods share these terms.", "rates": "Transition-state theory from the free reactants over each saddle, with Eckart's tunnelling. That is in series with their meeting, as hard spheres 5 Å across, and with the products' parting, by detailed balance with such a meeting (or for a single product, with its falling apart at kT/h). They're forward rates, in the limit of high pressure, with any complex in a steady state. An error of 10 kJ/mol changes one eightfold at 300 °C. The shared entropies' error can be tenfold too, and isn't in the spread."}, "known_errors": ["Against measurements on small molecules, ωB97M-V missed three of our five marks. Its reaction enthalpies are off by 7 kJ/mol on average (8%) in 27 cases with no transition metal, which passed, and by 20 (24%) in 14 with one, which missed. Its 16 rates of abstraction are off threefold on average, which passed. Its 12 other rates are off twentyfold, and their changes between like cases by 106%, which missed. The worst are its only two of transition metals: Ti(NMe2)4 with NH3 is ten million times too slow, for no known reason, and Fe(CO)4 with H2, which changes spin, 20,000 times too fast. Its 20 activation energies are off by 7 kJ/mol (42%), which missed. In that order CCSD(T), which lacks that Ti case, is off by 6%, 16%, elevenfold, eightfold and 21%. Four more cases have no calculated rate. Nearly all the rates are of silanes and germanes, and none is of Mo, W, Ru, Rh or Ir, nor of an exchange between centres, a silylation, an addition to an oxo or a transfer of O.", "In 47 random cases with a rate, most of them small, a separate search from other random starts gave one over ten times higher in 1 (2%), by 300,000 times, and over ten times lower in 2.", "DFT refines only the potential's lowest saddle for a stage, unless that fails. "], "molecules": {"SiH(CH3)3": {"spin": "singlet", "reacting_bonds": ["Si–C 1.87 Å, order 1.11"], "charges_e": ["Si +0.36"], "dipole_D": 0.64, "symmetry_number": 3}, "CH3SH": {"spin": "singlet", "reacting_bonds": ["H–S 1.34 Å, order 0.98"], "dipole_D": 1.59, "symmetry_number": 1}, "SiH(CH3)2(SCH3)": {"spin": "singlet", "reacting_bonds": ["Si–S 2.13 Å, order 1.11"], "charges_e": ["Si +0.33"], "dipole_D": 1.5, "symmetry_number": 1}, "CH4": {"spin": "singlet", "reacting_bonds": ["H–C 1.10 Å, order 1.00"], "dipole_D": 0.0, "symmetry_number": 12}}, "reaction_enthalpy_at_298_K_kJ_mol": {"ωB97M-V": -61.4, "PW6B95-D3(BJ)": -66.2, "PBE0-D3(BJ)": -65.3, "r²SCAN-D4": -66.2, "CCSD(T)": -63.0, "range": "4.8 kJ/mol, 7% of their mean size", "signs": "agree"}, "of_which_zero_point_kJ_mol": 3.8, "reaction_entropy_at_298_K_J_mol_K": -10.8, "ωB97M-V_reaction_free_energy_at_1_bar_kJ_mol": {"100 °C": -56.9, "200 °C": -55.2, "300 °C": -53.3, "400 °C": -51.2}, "paths": [{"whole_spin": "singlet", "tries": 128, "path": "The lowest found. A lower one may exist.", "stages": [{"saddle_between": "the reactants' complex and the products' complex, by descents on the potential, whose saddle is like this one", "imaginary_mode_cm-1": "1074i", "enthalpy_over_the_free_reactants_at_298_K_kJ_mol": {"ωB97M-V": 216.8, "PW6B95-D3(BJ)": 208.0, "PBE0-D3(BJ)": 195.4, "r²SCAN-D4": 193.5, "CCSD(T)": 221.4, "range": "27.9 kJ/mol, 13% of their mean size", "signs": "agree"}, "of_which_zero_point_kJ_mol": 0.7, "entropy_at_298_K_J_mol_K": -161.1, "parting": ["Si–C 2.17 Å, order 0.60", "H–S 1.75 Å, order 0.39"], "forming": ["Si–S 2.59 Å, order 0.49", "H–C 1.31 Å, order 0.43"], "other_bonds_between_the_two": ["Si–H 1.80 Å, order 0.18"], "charge_on_the_first_reactants_atoms_e": 0.15, "structure_Å": "C 0.00 0.00 0.00; H -0.17 -1.08 -0.12; H -0.65 0.53 -0.71; H -0.28 0.26 1.04; Si 1.79 0.42 -0.27; H 2.37 0.19 1.10; C 3.16 -1.19 -0.77; H 2.70 -1.88 -0.05; H 4.06 -0.72 -0.35; H 3.46 -1.78 -1.66; C 2.39 2.14 -0.68; H 2.67 2.68 0.24; H 1.61 2.70 -1.22; H 3.27 2.09 -1.34; C 0.48 -1.30 -2.98; H 0.88 -2.08 -2.31; H -0.58 -1.16 -2.74; H 0.56 -1.68 -4.01; S 1.41 0.24 -2.82; H 2.48 -0.50 -1.66"}]}], "rates": {"°C": [100, 200, 300, 400], "log10_rate_constant_cm3_per_molecule_and_s": {"ωB97M-V": [-44.8, -38.4, -34.2, -31.2], "PW6B95-D3(BJ)": [-43.6, -37.5, -33.4, -30.5], "PBE0-D3(BJ)": [-41.8, -36.1, -32.2, -29.5], "r²SCAN-D4": [-41.6, -35.9, -32.1, -29.4], "CCSD(T)": [-45.5, -38.9, -34.6, -31.5], "range": [3.9, 3.0, 2.5, 2.1]}, "ωB97M-V_log10_chance_per_collision": [-35.5, -29.1, -24.9, -21.9], "ωB97M-V_limited_at_300_°C_by": "a saddle", "ωB97M-V_tunnelling_factor_at_the_highest_saddle": [2.3, 1.6, 1.4, 1.3]}, "run_times": ["search over shapes, conformers and spins, with the learned potential OrbMol-v2, 4 runs (5 to 15 atoms): 9 to 34 s each on 4 vCPUs (AMD EPYC, Intel Xeon).", "ωB97X-D3(BJ) relaxations and vibrations, and single points in four functionals, in PySCF, 3 runs (5 to 14 atoms): 15 to 213 s each on 4 vCPUs (AMD EPYC).", "ωB97X-D3(BJ) relaxations and vibrations, and single points in four functionals, in PySCF (15 atoms): 511 s on 8 vCPUs (Intel Xeon).", "search for a reaction's path, with the learned potential OrbMol-v2, 2 runs (20 atoms): 720 to 796 s each on 16 vCPUs (AMD EPYC).", "ωB97X-D3(BJ) saddle search and vibrations, and single points in four functionals, in PySCF (20 atoms): 946 s on 8 vCPUs (Intel Xeon).", "CCSD(T) in a triple-zeta basis, and MP2 in that and a quadruple-zeta one, in PySCF, 2 runs (15 to 20 atoms): 2,088 to 2,646 s each on 16 vCPUs (AMD EPYC).", "CCSD(T) in a triple-zeta basis, and MP2 in that and a quadruple-zeta one, in PySCF (14 atoms): 525 s on 8 vCPUs (Intel Xeon).", "CCSD(T) in a triple-zeta basis, and MP2 in that and a quadruple-zeta one, in PySCF, 2 runs (5 to 6 atoms): 7 to 28 s each on 4 vCPUs (AMD EPYC)."]}